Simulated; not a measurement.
{"subject": "Segregation of P to the Σ9 (114)[1-10] symmetric tilt boundary of Ir (fcc)", "series": ["Guests at the Σ9 (114)[1-10] symmetric tilt boundary of Ir (fcc), in which the guest changes", "P at the grain boundaries of Ir (fcc), in which the boundary changes", "P at the Σ9 (114)[1-10] symmetric tilt boundary of fcc metals, in which the host changes"], "method": "Plane-wave PAW r²SCAN, at a cutoff of 570 eV, with no spin–orbit coupling, zero-point energy or entropy. The periodic cell has 200 sites and one guest for every 1.25 nm² of the boundary, 10.9 Å from its images. Its size is fixed, and its second boundary, whose atoms are held, is 11.6 Å away. The learned potential PET-MAD proposed forms at the boundary from 92 starts. r²SCAN relaxed 8 of those forms, mostly the likeliest to be lowest. The perfect crystal, in a cell of 108 sites, was searched likewise. The starts had the guest both on sites and in holes, and an atom that it replaces goes to the perfect crystal. A guest beside a vacancy wasn't tried, and a large one may lie lower there. Relaxations ran to 0.015 eV/Å, looser than the program's default, on 4 k-points with a Gaussian smearing of 0.25 eV. Each energy is a single point on 21 k-points, at a smearing of 0.15 eV, with a search for lower electronic states, extrapolated to no smearing. In those the program solves a few k-points and interpolates to the rest, which isn't its default, and the search's trials take a coarser mesh. The other cells' meshes are about as dense. The other methods are such single points on r²SCAN's lowest structures, scaled to their own volume of Ir: PBEsol (330 eV, lengths × 0.9959) and RPBE (330 eV, lengths × 1.011). Neighbours are an element's atoms up to 1.25 times as far as its nearest. A segregation energy is a form's energy less that of the guest's lowest form in the perfect crystal, so a negative one means that the boundary binds it. Whether the guest would dissolve or precipitate isn't tested.", "known_errors": "In our tests on 14 cases in metals, twice the area moved the lowest segregation energy by 0.04 eV on average (6% of the mean size, and at most 0.20 eV), and the change in the work of separation by 0.05 eV on average (5% of the mean size, and at most 0.39 eV). Harder searches on other potentials found a form over 0.05 eV lower, in the bulk or at the boundary, in none of 40 random cases, and on the faces in 1 of 40.", "lab_check": "This sort missed its lab check, of segregation energies in metals. Differences between guests' enthalpies in one metal were off by 0.43 eV, or 139% of their measured size. The median of three of our higher-energy boundaries stood for a polycrystal. Ours is the lowest site's energy at 0 K, while a measurement is made hot, and averages over many sites.", "clean_boundary": {"method": "r²SCAN", "crystal": "fcc", "sigma": 9, "disorientation_deg": 38.94, "energy_J_m2": 1.63, "excess_volume_A": 0.31, "work_of_separation_J_m2": 4.76, "roomiest_hole_radius_A": 2.07, "roomiest_hole_radius_in_the_bulk_A": 1.92, "repeat_in_coincidence_cells": 1, "found_by": "A search of 18,417 trials on interatomic potentials, ranked by the learned PET-MAD, varied the grains' slide, the boundary's number of atoms and its repeat, at the crystal's composition. r²SCAN relaxed the lowest candidates, and this is the lowest of those that ended soundly, or the simplest that ties with it. Another form lies within 3% of its energy."}, "in_the_perfect_crystal": [{"form": "in place of Ir", "r²SCAN": {"site_without_the_guest": {"neighbours": "12 Ir at a mean 2.72 Å", "Voronoi_volume_A3": 14.2}, "guest_off_that_site_A": 0.43, "guest_to_neighbours_A": {"Ir": [2.42, 2.43, 2.44, 2.45, 2.72, 2.74, 2.75, 2.76]}, "guest_Voronoi_volume_A3": 14.0, "largest_move_of_the_host_A": 0.03, "guest_Bader_charge_e": 0.17}}, {"form": "interstitial", "r²SCAN": {"nearest_site_of_the_clean_cell_A": 1.92, "guest_to_neighbours_A": {"Ir": [2.18, 2.18, 2.18, 2.18, 2.18, 2.18]}, "guest_Voronoi_volume_A3": 10.3, "largest_move_of_the_host_A": 0.26, "guest_Bader_charge_e": 0.82, "above_the_lowest_eV": 1.87}}], "at_the_boundary": [{"form": "in place of Ir, 0.6 Å from the plane", "such_places_per_nm2": 3.19, "r²SCAN": {"site_without_the_guest": {"neighbours": "11 Ir at a mean 2.72 Å", "Voronoi_volume_A3": 15.0}, "guest_off_that_site_A": 1.47, "guest_to_neighbours_A": {"Ir": [2.31, 2.31, 2.35, 2.35, 2.36, 2.36]}, "guest_Voronoi_volume_A3": 13.9, "largest_move_of_the_host_A": 0.25, "guest_Bader_charge_e": 0.31, "segregation_energy_eV": -2.23}}, {"form": "interstitial, 0.7 Å from the plane", "such_places_per_nm2": 3.19, "r²SCAN": {"nearest_site_of_the_clean_cell_A": 1.97, "guest_to_neighbours_A": {"Ir": [2.23, 2.23, 2.25, 2.25, 2.31, 2.43]}, "guest_Voronoi_volume_A3": 12.0, "largest_move_of_the_host_A": 0.56, "guest_Bader_charge_e": 0.42, "segregation_energy_eV": -1.95}}, {"form": "in place of Ir, 0.3 Å from the plane", "such_places_per_nm2": 3.19, "r²SCAN": {"site_without_the_guest": {"neighbours": "10 Ir at a mean 2.71 Å", "Voronoi_volume_A3": 15.4}, "guest_off_that_site_A": 1.24, "guest_to_neighbours_A": {"Ir": [2.28, 2.28, 2.3, 2.3, 2.77]}, "guest_Voronoi_volume_A3": 15.0, "largest_move_of_the_host_A": 0.11, "guest_Bader_charge_e": 0.34, "segregation_energy_eV": -1.46}}, {"form": "in place of Ir, 1.5 Å from the plane", "such_places_per_nm2": 3.19, "r²SCAN": {"site_without_the_guest": {"neighbours": "11 Ir at a mean 2.68 Å", "Voronoi_volume_A3": 14.3}, "guest_off_that_site_A": 0.71, "guest_to_neighbours_A": {"Ir": [2.21, 2.36, 2.36, 2.49, 2.49]}, "guest_Voronoi_volume_A3": 14.5, "largest_move_of_the_host_A": 0.17, "guest_Bader_charge_e": 0.29, "segregation_energy_eV": -1.29}}, {"form": "in place of Ir, 0.5 Å from the plane", "such_places_per_nm2": 3.19, "r²SCAN": {"site_without_the_guest": {"neighbours": "11 Ir at a mean 2.71 Å", "Voronoi_volume_A3": 14.6}, "guest_off_that_site_A": 0.43, "guest_to_neighbours_A": {"Ir": [2.36, 2.37, 2.39, 2.47, 2.54, 2.54, 2.8, 2.83]}, "guest_Voronoi_volume_A3": 13.8, "largest_move_of_the_host_A": 0.37, "guest_Bader_charge_e": 0.16, "segregation_energy_eV": -1.2}}, {"form": "in place of Ir, 1.6 Å from the plane (the roomiest site)", "such_places_per_nm2": 3.19, "r²SCAN": {"site_without_the_guest": {"neighbours": "11 Ir at a mean 2.76 Å", "Voronoi_volume_A3": 15.8}, "guest_off_that_site_A": 0.78, "guest_to_neighbours_A": {"Ir": [2.31, 2.4, 2.43, 2.47, 2.5]}, "guest_Voronoi_volume_A3": 15.8, "largest_move_of_the_host_A": 0.36, "guest_Bader_charge_e": 0.23, "segregation_energy_eV": -1.1}}, {"form": "in place of Ir, 3.0 Å from the plane (the tightest site)", "such_places_per_nm2": 3.19, "r²SCAN": {"site_without_the_guest": {"neighbours": "12 Ir at a mean 2.71 Å", "Voronoi_volume_A3": 14.1}, "guest_off_that_site_A": 0.92, "guest_to_neighbours_A": {"Ir": [2.3, 2.3, 2.31, 2.31, 2.31]}, "guest_Voronoi_volume_A3": 14.1, "largest_move_of_the_host_A": 0.31, "guest_Bader_charge_e": 0.25, "segregation_energy_eV": -0.69}}], "lowest_form": {"segregation_energy_eV": {"r²SCAN": -2.23, "PBEsol": -2.12, "RPBE": -2.04}, "agreement": "The methods agree on the sign. In r²SCAN, PBEsol and RPBE the boundary binds the guest. They span 0.19 eV, or 9% of the largest."}, "cohesion": {"method": "The cell is parted at the weakest cut that was found for the clean boundary (others may be as weak) by 13 Å of vacuum, with a dipole correction, and relaxed. The change in the work of separation is the guest's energy on the faces less that in its lowest form at the boundary (Rice and Wang's measure), so a positive one strengthens it and a negative one embrittles it. This is ideal brittle parting, with no plasticity, and it matters only as far as the guest gathers there. r²SCAN relaxed 5 of the potential's forms on the faces.", "lab_check": "This sort passed its lab check, of the sign of a guest's effect on cohesion in metals. Most of those measurements are loose, and the size of the change is unchecked.", "doubts": ["Some of these results are doubtful; see the notes after them."], "with_the_guest_in_its_lowest_form_on_or_just_under_either_face": {"form": "added, 0.6 Å beneath the outermost plane of a face, though open to the vacuum", "r²SCAN": {"guest_to_neighbours_A": {"Ir": [2.37, 2.37, 2.37, 2.37]}, "largest_move_of_the_host_A": 0.08, "guest_Bader_charge_e": 0.13, "change_in_work_function_eV": -0.01, "segregation_energy_eV": -3.97}, "change_in_work_of_separation_eV_per_guest": {"r²SCAN": -1.74, "PBEsol": -1.7, "RPBE": -1.59}, "at_this_coverage": {"r²SCAN": {"J_m2": -0.22, "percent_of_the_clean_work": -4.7}}, "agreement": "The methods agree on the sign. In r²SCAN, PBEsol and RPBE it lowers the work of separation of the boundary. They span 0.15 eV, or 9% of the largest."}, "with_the_guest_left_where_that_cut_finds_it": {"form": "0.6 Å beneath the outermost plane of a face, though open to the vacuum, with one Ir site left empty on the other face", "r²SCAN": {"site_without_the_guest": {"neighbours": "8 Ir at a mean 2.71 Å"}, "guest_to_neighbours_A": {"Ir": [2.37, 2.37, 2.37, 2.37]}, "largest_move_of_the_host_A": 0.1, "guest_Bader_charge_e": 0.13, "change_in_work_function_eV": -0.01, "segregation_energy_eV": -3.18}, "change_in_work_of_separation_eV_per_guest": {"r²SCAN": -0.95, "PBEsol": -0.82, "RPBE": -0.87}, "at_this_coverage": {"r²SCAN": {"J_m2": -0.12, "percent_of_the_clean_work": -2.5}}, "agreement": "The methods agree on the sign. In r²SCAN, PBEsol and RPBE it lowers the work of this parting, which isn't the easiest. They span 0.13 eV, or 14% of the largest."}, "notes_on_the_results": {"doubts": ["The parted cell's thin grains or its second boundary changed as it relaxed. "]}}, "structure": {"about": "The lowest form at the boundary, relaxed in r²SCAN, in Å, from the guest outwards. The boundary is normal to z.", "cell": [[10.875, 0.0, 0.0], [5.438, 11.535, 0.0], [0.0, 0.0, 23.283]], "atoms": "P 0.00 0.00 0.00; Ir -1.39 -1.26 1.34; Ir 1.39 -1.26 1.34; Ir 1.38 -1.05 -1.59; Ir -1.37 -1.05 -1.59; Ir -1.35 1.68 -0.96; Ir 1.35 1.68 -0.96; Ir 0.00 -3.12 -0.23; Ir 2.80 1.06 1.10; Ir -2.80 1.06 1.10; Ir 0.00 0.89 -3.16; Ir 1.33 0.78 3.21; Ir -1.33 0.78 3.21; Ir 0.00 3.85 0.13; Ir -2.74 -3.02 -0.27; Ir 2.74 -3.02 -0.27; Ir -1.35 3.24 2.24; Ir 1.35 3.24 2.24; Ir 0.00 3.51 -2.42; Ir 2.72 0.88 -3.16; Ir -2.72 0.88 -3.16; Ir 0.00 -1.64 -3.95; Ir 0.00 -3.56 2.47; Ir -4.07 -1.30 1.31; Ir 4.07 -1.30 1.31; Ir -4.07 -1.00 -1.61; Ir 4.07 -1.00 -1.61; Ir -1.36 -1.75 3.95; Ir 1.35 -1.75 3.95; Ir 4.07 1.68 -1.06; Ir -4.07 1.68 -1.06; Ir 1.36 -3.56 -2.57; Ir -1.36 -3.56 -2.57; Ir 2.71 3.82 0.12; Ir -2.72 3.82 0.12; Ir 2.71 3.51 -2.44; Ir -2.72 3.51 -2.44; Ir 2.72 -1.63 -3.95; Ir -2.72 -1.63 -3.95; Ir 2.73 -3.56 2.45; Ir -2.73 -3.56 2.45; Ir 0.00 2.69 4.48; Ir 4.08 0.78 3.30; Ir -4.09 0.78 3.30; Ir 0.00 0.11 5.43; Ir 1.35 2.82 -4.61; Ir -1.36 2.82 -4.61; Ir 1.36 0.29 -5.44; Ir -1.36 0.29 -5.44; Ir 5.44 1.00 1.07; Ir 4.08 3.23 2.26; Ir 0.00 -5.54 -1.34; Ir -1.36 -5.47 1.03; Ir 1.35 -5.47 1.04; Ir 2.71 2.71 4.50; Ir -2.71 2.71 4.50; Ir 4.08 -1.75 3.95; Ir -4.08 -1.75 3.95; Ir -4.08 -3.56 -2.57; Ir 2.71 0.11 5.43; Ir -2.71 0.12 5.43; Ir -5.44 -2.94 -0.29; Ir 0.00 5.30 3.39; Ir 2.73 -5.52 -1.32; Ir -2.73 -5.52 -1.32; Ir 5.44 0.86 -3.15; Ir 0.00 -4.17 -4.87; Ir 1.36 -4.33 4.74; Ir -1.37 -4.33 4.74; Ir 0.00 -2.42 6.19; Ir 5.44 3.82 0.12; Ir 1.35 5.44 -3.62; Ir -1.36 5.44 -3.62; Ir 1.36 -2.22 -6.20; Ir -1.36 -2.22 -6.20; Ir 4.07 2.81 -4.61; Ir -4.08 2.81 -4.61; Ir 4.07 0.29 -5.44; Ir -4.07 0.29 -5.44; Ir 2.72 5.30 3.40; Ir -2.73 5.30 3.40; Ir 5.44 3.50 -2.44; Ir -5.44 -1.64 -3.94; Ir -5.44 -3.54 2.41; Ir -4.07 -5.51 1.06; Ir 2.72 -4.16 -4.88; Ir -2.72 -4.16 -4.88; Ir 2.71 -2.42 6.18; Ir -2.72 -2.42 6.18; Ir 1.36 2.04 6.76; Ir -1.36 2.04 6.76; Ir 0.00 2.20 -6.89; Ir 1.36 4.64 5.73; Ir -1.36 4.64 5.73; Ir 5.44 2.71 4.52; Ir 0.00 4.76 -5.89; Ir -4.08 -4.33 4.74; Ir 4.07 5.44 -3.62; Ir 0.00 -0.35 -7.70; Ir 5.44 0.10 5.47; Ir 2.72 2.20 -6.90; Ir -2.72 2.20 -6.90; Ir 4.08 -2.23 -6.20; Ir -4.08 -2.23 -6.20; Ir 1.35 -0.50 7.69; Ir -1.36 -0.50 7.69; Ir -5.44 -5.49 -1.31; Ir 6.80 3.23 2.26; Ir 2.72 4.76 -5.89; Ir -2.72 4.76 -5.89; Ir -6.80 -3.56 -2.57; Ir 4.08 2.04 6.77; Ir -4.08 2.04 6.77; Ir 2.72 -0.35 -7.70; Ir -2.72 -0.35 -7.70; Ir 5.44 5.30 3.39; Ir -5.44 -4.16 -4.88; Ir 4.07 4.64 5.74; Ir -5.44 -2.43 6.18; Ir 0.00 -4.96 7.01; Ir 4.06 -0.49 7.68; Ir -4.07 -0.49 7.68; Ir -1.36 -4.84 -7.12; Ir 1.36 -4.84 -7.12; Ir -6.80 -5.51 1.06; Ir 0.00 -2.91 -8.36; Ir 0.00 3.96 8.03; Ir 2.72 -4.96 7.02; Ir -2.72 -4.96 7.02; Ir 5.44 2.20 -6.90; Ir -1.36 -3.02 8.45; Ir 1.36 -3.02 8.46; Ir 0.00 1.43 9.07; Ir 2.72 -2.91 -8.36; Ir -2.72 -2.91 -8.36; Ir 1.36 4.11 -8.21; Ir -1.36 4.11 -8.21; Ir 5.44 4.75 -5.89; Ir -6.80 -4.33 4.74; Ir 2.72 3.96 8.03; Ir -2.72 3.96 8.03; Ir 6.80 5.44 -3.62; Ir -5.44 -0.35 -7.69; Ir 1.36 1.43 -9.30; Ir -1.36 1.43 -9.30; Ir -4.08 -4.84 -7.12; Ir 2.71 1.43 9.07; Ir -2.72 1.43 9.07; Ir -4.08 -3.01 8.46; Ir 6.80 4.64 5.74; Ir 4.08 4.11 -8.21; Ir 0.00 -1.16 10.00; Ir -5.44 -4.96 7.02; Ir 4.08 1.43 -9.30; Ir -4.08 1.43 -9.30; Ir 0.00 -0.84 -10.31; Ir -5.44 -2.91 -8.36; Ir 2.72 -1.16 9.99; Ir -2.72 -1.16 9.99; Ir 5.44 3.96 8.03; Ir 5.44 1.43 9.07; Ir 2.72 -0.84 -10.31; Ir -2.72 -0.84 -10.31; Ir 0.00 -5.37 -9.38; Ir 1.36 -5.64 9.19; Ir -1.36 -5.64 9.19; Ir -6.80 -4.84 -7.12; Ir 1.36 3.34 10.39; Ir -1.36 3.34 10.39; Ir 0.00 3.51 -10.52; Ir 1.36 -3.14 -10.58; Ir -1.36 -3.14 -10.58; Ir 2.72 -5.37 -9.38; Ir -2.72 -5.37 -9.38; Ir 0.00 -3.80 10.58; Ir -6.80 -3.02 8.46; Ir 2.72 3.51 -10.52; Ir -2.72 3.51 -10.52; Ir 6.80 4.11 -8.21; Ir 1.36 0.76 11.32; Ir -1.36 0.76 11.32; Ir -5.44 -1.16 9.99; Ir -4.08 -5.65 9.20; Ir 2.72 -3.80 10.58; Ir -2.72 -3.80 10.58; Ir 4.08 3.34 10.39; Ir -5.44 -0.84 -10.31; Ir -4.08 -3.14 -10.58; Ir 4.08 0.76 11.32; Ir -4.08 0.76 11.32; Ir -5.44 -5.37 -9.38; Ir 5.44 3.51 -10.52; Ir -5.44 -3.80 10.58; Ir -6.80 -5.65 9.20; Ir 6.80 3.34 10.39; Ir 1.36 5.63 -11.54; Ir -1.36 5.63 -11.54; Ir -6.80 -3.14 -10.58; Ir 4.08 5.63 -11.54; Ir 6.80 5.63 -11.54"}, "run_times": ["relaxations with the learned potential PET-MAD, which propose the guest's sites, 3 runs (108 to 200 atoms): 138 to 795 s each on 16 vCPUs (AMD EPYC).", "r²SCAN relaxation, 3 runs (108 to 109 atoms): 135 to 470 s each on 8 vCPUs (AMD EPYC).", "r²SCAN single point, with a search for lower electronic states, in the DFT code (108 atoms): 302 s on 16 vCPUs (AMD EPYC).", "r²SCAN single point, with a search for lower electronic states, in the DFT code, 4 runs (108 to 200 atoms): 38 to 125 s each on one H200.", "PBEsol stresses of the perfect crystal, for its lattice, in the DFT code (1 atoms): 5 s on 16 vCPUs (AMD EPYC).", "PBEsol single point, with a search for lower electronic states, in the DFT code, 2 runs (108 atoms): 139 to 197 s each on 8 vCPUs (AMD EPYC).", "RPBE stresses of the perfect crystal, for its lattice, in the DFT code (1 atoms): 5 s on 16 vCPUs (AMD EPYC).", "RPBE single point, with a search for lower electronic states, in the DFT code, 2 runs (108 atoms): 145 to 190 s each on 8 vCPUs (AMD EPYC).", "r²SCAN relaxation, 2 runs (200 atoms): 14 to 30 s each on one H200.", "r²SCAN relaxation, 15 runs (200 to 201 atoms): 21 to 37 s each on one H100.", "r²SCAN relaxation (200 atoms): 2,112 s on 16 vCPUs (Intel Xeon).", "r²SCAN single point, with a search for lower electronic states, in the DFT code, 9 runs (200 to 201 atoms): 75 to 164 s each on one H100.", "PBEsol single point, with a search for lower electronic states, in the DFT code, 3 runs (200 to 201 atoms): 35 to 41 s each on one H100.", "PBEsol single point, with a search for lower electronic states, in the DFT code, 2 runs (200 atoms): 32 to 39 s each on one H200.", "RPBE single point, with a search for lower electronic states, in the DFT code, 3 runs (200 to 201 atoms): 31 to 44 s each on one H100.", "RPBE single point, with a search for lower electronic states, in the DFT code, 2 runs (200 atoms): 35 to 47 s each on one H200."]}